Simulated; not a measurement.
{"property": "binding of a point defect to a dislocation", "host": "Ru", "host_structure": "hcp", "dislocation": "prismatic ⟨a⟩ edge dislocation", "burgers_vector": "1/3⟨11-20⟩, 2.69 Å long", "line": "[0001]", "glide_plane": "{1-100}", "defect": "Mn in place of Ru", "series": ["Substitutes for Ru, and its vacancy, at the prismatic ⟨a⟩ edge dislocation in Ru, by defect", "Mn in place of Ru at the dislocations of Ru, by dislocation", "Substitutional Mn at the prismatic ⟨a⟩ edge dislocation in hcp elements, by host"], "definition": "The defect's energy in the perfect crystal less that at its best place found at the core, each over the same cell without it, so that a positive value means attraction. The defect is defined by the atoms added and removed, and may take any shape.", "cell": "A periodic cell of 648 atoms, 8.5 Å long along the line, has two straight dislocations of opposite sign. Each lies 21 Å from the nearest other, and the cell was strained to cancel its mean normal stresses across the line, which leaves shear stresses of up to 0.3 GPa. Like dislocations repeat every 37 Å on a glide plane, which makes a split or spread core narrower than a lone one. One dislocation takes the defect.", "method": "Plane-wave PAW DFT in our DFT code, at 0 K, with no vibrations or spin–orbit coupling. Every run has a cutoff of 330 eV (the middle of its fade, and below the program's default for many elements), with our DFT code's larger frozen core for Ru, and Gaussian smearing of 0.25 eV. PBEsol relaxed the structures, at its own lattice. The values in r²SCAN and RPBE are single points on those, scaled to each one's own volume. Each supercell's energy follows our DFT code's search for lower electronic states, magnetic ones included. The reference is a perfect supercell of 256 atoms with the same length along the line. Forces are under 0.02 eV/Å, with the atoms over 11 Å across the line from the defect held, on a 1×1×2 k-mesh that is shifted by a quarter step. Half-shifted meshes of 2×2×7 and 3×3×7 in the two cells, run from the same moments with no new search, change PBEsol's binding by -0.02 eV, which is added to each method's value. They also decide between places within 0.08 eV.", "search": "At the core the learned potential PET-OMat made 47 relaxations, from unlike sites and from random leaps. DFT relaxed 6 structures: the lowest of those and some sites picked for their strain or bonding. The perfect crystal was searched likewise, with 1 in DFT.", "known_errors": "This kind of calculation narrowly missed its check against measurements. r²SCAN gave 9 of 13 bindings within a factor of 1.5 (median error 18%), while H in Al, N in Fe, O in Ta and Ag in Al were 36 to 70% too weak. Differences between like cases had 13 of 16 signs right, but a median error of 53%, where 50% was allowed. That covers only the hosts Al, Fe, Ni, Cu, Ag, Ta and W. In a test with embedded-atom potentials, this cell bound a vacancy 27% more strongly in Mg and 57% more strongly in Zr than a cell over twice as wide. In 5 DFT repeats, a line at least half as long again changed the binding by 0.015 eV (3%) on average. In 11 random cases, a search twice as wide and from another seed changed none by over 0.03 eV (3%). On nine bindings in Al, Cu, Mo and W, eight of them in smaller cells, r²SCAN in VASP differed by 0.012 eV (2%) on average, and by at most 0.035 eV (9%). On 27 in Al, Nb and Ta it differed by 0.029 eV (4%) on average, and most for Fe, whose moments differed too: by 0.12 eV (14%) in Ta, and by 0.23 eV in Nb, where our DFT code found no binding. In 58 tests of r²SCAN, PBEsol and RPBE on small cells, these settings gave forces within 0.5% of those at 600 eV with the default cores.", "binding_energy_eV": {"PBEsol": 0.55, "r²SCAN": 0.41, "RPBE": 0.43}, "agreement": "All find attraction. They span 0.14 eV, or 30% of their mean size.", "by_place": {"about": "PBEsol's binding at each unlike place that it relaxed, on the relaxations' mesh, plus the finer meshes' change of the best place's binding. So the other rows can be 0.1 eV off.", "columns": ["x from the core's middle (Å)", "y", "the clean site's volume (% over the crystal's)", "nearest atoms", "binding (eV)"], "rows": [[-0.8, -1.4, -4.3, "11 Ru at 2.47–2.59 Å", 0.55], [1.7, -1.4, -3.3, "11 Ru at 2.47–2.60 Å", 0.5], [0.5, -3.6, -5.0, "12 Ru at 2.55–2.63 Å", 0.36], [-1.0, 1.3, 21.2, "12 Ru at 2.58–3.22 Å", 0.19], [0.6, 2.1, 11.1, "9 Ru at 2.35–2.83 Å", 0.18], [16.1, 0.2, 0.0, "12 Ru at 2.60–2.67 Å", 0.01, "between the dislocations"]]}, "structures_in_PBEsol": {"about": "Of the main states. Atoms are given in Å from the guest, with z along the line, and at the core y normal to {1-100}. The crystal's nearest neighbours are 2.66 Å apart. A Löwdin charge depends on its basis, and suits only a comparison of the two places.", "clean_core": {"atoms_unlike_the_crystal's_by_common_neighbour_analysis_in_4.25_ang_of_line": {"bcc": 1, "other": 9}}, "at_the_core": {"ang_from_the_core's_middle": 1.6, "side": "the extra half-plane's (compressed)", "clean_site's_Voronoi_volume_percent_over_the_crystal's": -4.3, "nearest_atoms": "11 Ru at 2.47–2.59 Å", "ang_off_its_site": 0.04, "host_atoms_that_moved_over_0.3_bonds": 0, "Lowdin_charge_e": 0.34, "moment_added_to_the_cell_muB": 0.0, "atoms": ["Mn 0.00 0.00 0.00", "Ru -2.46 0.15 0.00", "Ru 2.48 0.08 0.00", "Ru -0.33 2.48 0.00", "Ru -1.28 -2.21 0.00", "Ru 0.01 -1.47 -2.10", "Ru 0.01 -1.47 2.11", "Ru 1.21 0.97 -2.04", "Ru 1.21 0.97 2.05", "Ru 1.28 -2.24 0.00", "Ru -1.18 0.91 -2.12", "Ru -1.18 0.91 2.12", "Ru -2.55 -1.36 -2.12", "Ru -2.55 -1.36 2.12", "Ru 2.55 -1.41 -2.13", "Ru 2.55 -1.41 2.13"]}, "in_the_perfect_crystal": {"nearest_atoms": "12 Ru at 2.60–2.67 Å", "ang_off_its_site": 0.0, "host_atoms_that_moved_over_0.3_bonds": 0, "Lowdin_charge_e": 0.34, "moment_added_to_the_cell_muB": 0.3, "guest's_Hirshfeld_moment_muB": 0.48, "atoms": ["Mn 0.00 0.00 0.00", "Ru -1.32 -0.76 2.10", "Ru -1.32 -0.76 -2.10", "Ru 0.01 1.53 2.10", "Ru 1.33 -0.76 2.10", "Ru 1.33 -0.76 -2.10", "Ru 0.01 1.54 -2.10", "Ru -1.34 2.31 0.00", "Ru 1.33 -2.31 0.00", "Ru -2.67 0.00 0.00", "Ru -1.33 -2.31 0.00", "Ru 1.34 2.31 0.00", "Ru 2.67 0.00 0.00", "Ru -2.68 1.55 2.12", "Ru -2.68 1.55 -2.12", "Ru 0.01 -3.10 2.12", "Ru 0.01 -3.10 -2.12", "Ru 2.69 1.55 -2.12", "Ru 2.69 1.56 2.12"]}}, "run_times": ["PBEsol relaxation of the host alone in the dipole's cell, with a search for lower electronic states, in our DFT code (648 atoms): 195 s on one H200.", "a search of a defect's sites and shapes, with the learned potential PET-OMat, 2 runs (256 to 648 atoms): 66 to 96 s each on 16 vCPUs (AMD EPYC).", "PBEsol relaxation of the defect in the dipole's cell, with a search for lower electronic states, in our DFT code, 6 runs (648 atoms): 137 to 256 s each on one H200.", "PBEsol single point of the host alone in the dipole's cell, on a finer mesh, in our DFT code (648 atoms): 81 s on one H200.", "PBEsol single point of the defect in the dipole's cell, on a finer mesh, in our DFT code, 2 runs (648 atoms): 83 to 90 s each on one H200.", "r²SCAN single point of the defect in the dipole's cell, with a search for lower electronic states, in our DFT code (648 atoms): 144 s on one H200.", "r²SCAN single point of the host alone in the dipole's cell, with a search for lower electronic states, in our DFT code (648 atoms): 259 s on one H200.", "RPBE single point of the defect in the dipole's cell, with a search for lower electronic states, in our DFT code (648 atoms): 133 s on one H200.", "RPBE single point of the host alone in the dipole's cell, with a search for lower electronic states, in our DFT code (648 atoms): 136 s on one H200.", "PBEsol relaxation of the host alone in the perfect supercell, with a search for lower electronic states, in our DFT code (256 atoms): 602 s on 16 vCPUs (AMD EPYC).", "PBEsol relaxation of the defect in the perfect supercell, with a search for lower electronic states, in our DFT code (256 atoms): 952 s on 16 vCPUs (AMD EPYC).", "PBEsol single point of the host alone in the perfect supercell, on a finer mesh, in our DFT code (256 atoms): 25 s on one H200.", "PBEsol single point of the defect in the perfect supercell, on a finer mesh, in our DFT code (256 atoms): 160 s on one H200.", "r²SCAN single point of the defect in the perfect supercell, with a search for lower electronic states, in our DFT code (256 atoms): 516 s on 16 vCPUs (AMD EPYC).", "r²SCAN single point of the host alone in the perfect supercell, with a search for lower electronic states, in our DFT code (256 atoms): 907 s on 16 vCPUs (AMD EPYC).", "RPBE single point of the defect in the perfect supercell, with a search for lower electronic states, in our DFT code (256 atoms): 541 s on 16 vCPUs (AMD EPYC).", "RPBE single point of the host alone in the perfect supercell, with a search for lower electronic states, in our DFT code (256 atoms): 582 s on 16 vCPUs (AMD EPYC)."]}